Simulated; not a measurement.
{"series": "Ordered monolayers: R = butyl; bare Ag(111); 3.47 molecules per nm²", "what_changes": "the head", "about": "These values are gathered from the members' own records, and the series may have further members that aren't given here. A pair of members is compared in the methods that have both. The methods disagree on it if two put it in opposite orders, each by more than any stated margin, and it's otherwise too close to tell if one is within that margin. Signs are counted likewise. A percentage is null where the mean size is within the margin. Agreement between methods doesn't show that they're right.", "quantities": [{"quantity": "the energy of the equation, per molecule, in eV", "methods_and_checks": ["Plane-wave PAW DFT in VASP 6.6.1, at 0 K with no vibrations. rev-vdW-DF2 relaxed the structures, and r²SCAN+rVV10, optB88-vdW and BEEF-vdW are single points on those. These calculations missed our marks against measured monolayers, as their changes of work function are off by 69 to 87%, mostly too negative, and their energies are unchecked. A second, harder search of 55 random layers found a packing over 0.1 eV lower for 3 of them, by up to 0.3 eV (16%). It moved their changes of work function, which depend strongly on the packing, by about 0.14 eV (12%) on average, and by up to 1.6 eV."], "members": [{"member": "R–PO(OH)₂ → RPO₃* + H₂", "rev-vdW-DF2": -0.16, "r²SCAN+rVV10": -0.5, "optB88-vdW": -0.49, "BEEF-vdW": -0.02}, {"member": "R–PO(OH)₂ → RPO₃H* + ½ H₂", "rev-vdW-DF2": -1.33, "r²SCAN+rVV10": -1.62, "optB88-vdW": -1.6, "BEEF-vdW": -0.93}, {"member": "R–SO₃H → RSO₃* + ½ H₂", "rev-vdW-DF2": -1.02, "r²SCAN+rVV10": -1.37, "optB88-vdW": -1.3, "BEEF-vdW": -0.62}], "agreement": {"margin": 0.1, "all methods": {"on_each_member's_sign": {"agree": 2, "disagree": 0, "too_close_to_tell": 1}, "on_each_pair's_order": {"agree": 3, "disagree": 0}}, "r²SCAN+rVV10 against rev-vdW-DF2": {"on_each_member's_sign": {"agree": 3, "disagree": 0}, "on_each_pair's_order": {"agree": 3, "disagree": 0}, "mean_difference": -0.327, "mean_absolute_difference_as_percent_of_the_mean_size": 39.0, "mean_absolute_difference_in_changes_between_members_as_percent_of_their_mean_size": 5.1}, "optB88-vdW against rev-vdW-DF2": {"on_each_member's_sign": {"agree": 3, "disagree": 0}, "on_each_pair's_order": {"agree": 3, "disagree": 0}, "mean_difference": -0.293, "mean_absolute_difference_as_percent_of_the_mean_size": 35.1, "mean_absolute_difference_in_changes_between_members_as_percent_of_their_mean_size": 5.1}, "BEEF-vdW against rev-vdW-DF2": {"on_each_member's_sign": {"agree": 2, "disagree": 0, "too_close_to_tell": 1}, "on_each_pair's_order": {"agree": 3, "disagree": 0}, "mean_difference": 0.313, "mean_absolute_difference_as_percent_of_the_mean_size": 37.5, "mean_absolute_difference_in_changes_between_members_as_percent_of_their_mean_size": 22.2}}}, {"quantity": "the change of work function, in eV", "methods_and_checks": ["Plane-wave PAW DFT in VASP 6.6.1, at 0 K with no vibrations. rev-vdW-DF2 relaxed the structures, and r²SCAN+rVV10, optB88-vdW and BEEF-vdW are single points on those. These calculations missed our marks against measured monolayers, as their changes of work function are off by 69 to 87%, mostly too negative, and their energies are unchecked. A second, harder search of 55 random layers found a packing over 0.1 eV lower for 3 of them, by up to 0.3 eV (16%). It moved their changes of work function, which depend strongly on the packing, by about 0.14 eV (12%) on average, and by up to 1.6 eV."], "members": [{"member": "R–PO(OH)₂ → RPO₃* + H₂", "rev-vdW-DF2": 0.07, "r²SCAN+rVV10": 0.23, "optB88-vdW": 0.09, "BEEF-vdW": 0.37}, {"member": "R–PO(OH)₂ → RPO₃H* + ½ H₂", "rev-vdW-DF2": -0.61, "r²SCAN+rVV10": -0.57, "optB88-vdW": -0.58, "BEEF-vdW": -0.42}, {"member": "R–SO₃H → RSO₃* + ½ H₂", "rev-vdW-DF2": -0.74, "r²SCAN+rVV10": -0.71, "optB88-vdW": -0.76, "BEEF-vdW": -0.55}], "agreement": {"margin": 0.3, "all methods": {"on_each_member's_sign": {"agree": 2, "disagree": 0, "too_close_to_tell": 1}, "on_each_pair's_order": {"agree": 2, "disagree": 0, "too_close_to_tell": 1}}, "r²SCAN+rVV10 against rev-vdW-DF2": {"on_each_member's_sign": {"agree": 2, "disagree": 0, "too_close_to_tell": 1}, "on_each_pair's_order": {"agree": 2, "disagree": 0, "too_close_to_tell": 1}, "mean_difference": 0.0767, "mean_absolute_difference_as_percent_of_the_mean_size": 16.2, "mean_absolute_difference_in_changes_between_members_as_percent_of_their_mean_size": 16.0}, "optB88-vdW against rev-vdW-DF2": {"on_each_member's_sign": {"agree": 2, "disagree": 0, "too_close_to_tell": 1}, "on_each_pair's_order": {"agree": 2, "disagree": 0, "too_close_to_tell": 1}, "mean_difference": 0.01, "mean_absolute_difference_as_percent_of_the_mean_size": 4.9, "mean_absolute_difference_in_changes_between_members_as_percent_of_their_mean_size": 6.2}, "BEEF-vdW against rev-vdW-DF2": {"on_each_member's_sign": {"agree": 2, "disagree": 0, "too_close_to_tell": 1}, "on_each_pair's_order": {"agree": 2, "disagree": 0, "too_close_to_tell": 1}, "mean_difference": 0.227, "mean_absolute_difference_as_percent_of_the_mean_size": 47.9, "mean_absolute_difference_in_changes_between_members_as_percent_of_their_mean_size": 13.6}}}]}